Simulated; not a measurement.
{"material": "perovskite LaScO₃, stress-free", "wanted": "its energy against competing phases", "series": ["perovskite LaMO₃, stress-free: M changes", "perovskite AScO₃, stress-free: A changes"], "method": "Plane-wave PAW DFT in VASP 6.6.1 (a patched build, r10), at 0 K and without spin, in a neutral periodic cell, La₄Sc₄O₁₂. It has a cutoff of 600 eV, mostly the GW potentials, a correction for Pulay stress, and 16 k-points, moved a quarter of a step off Γ. The learned potential PET-MAD searched for distortions from 34 shaken starts, and PBEsol relaxed its lowest minimum. Each functional relaxed the atoms and the lattice itself, and went on downhill wherever a vibration at Γ was unstable, alone or with a strain, whose stiffness was taken from the learned potential. So only distortions with this cell's period were tried. Each other phase has its own search and relaxations, in a cell and on a k-mesh of its own. The ilmenite-type and 4H hexagonal cells had no test of their vibrations in DFT. HSE06's energies are for the r²SCAN+rVV10 structures, as PBEsol's on a fine k-mesh plus the hybrid's change from it on a coarse one.", "definitions": "A formula unit is that of the undoped host, LaScO₃, with its share of any added or missing atoms. Energies have no zero-point or thermal part, and no surfaces. A cell's framework is the bonds of the cations on Sc's sites, up to 1.3 times each one's mean length. The cell counts as its phase while it keeps most of the ideal framework's bonds, gains few others, and keeps roughly its shape, so it may be tilted, distorted, or rebuilt around a dopant. Coordinations are Hoppe's effective ones.", "known_errors": ["These energies have no check against measurements for such oxides.", "In four cases, finer k-meshes moved these energies by up to 1.5 meV per formula unit (6% of that difference), and HSE06's by up to 4 meV (1% of that one).", "The learned potential slightly favours polar forms. Of the first 135 cells that were searched again from another seed, two ended lower, by 1 and 4 meV per formula unit. "], "the ilmenite-type phase's energy over the perovskite one's, in meV per formula unit": {"r²SCAN+rVV10": 764.9, "PBEsol": 664.4, "LDA": 739.2, "HSE06": 650.7, "methods_agree_on_the_sign": "yes"}, "the 4H hexagonal phase's energy over the perovskite one's, in meV per formula unit": {"r²SCAN+rVV10": 638.3, "PBEsol": 562.9, "LDA": 626.9, "HSE06": 551.0, "methods_agree_on_the_sign": "yes"}, "each_phase_in_r²SCAN+rVV10": {"perovskite": {"space_group": "Pnma", "a_b_c_A": [4.045, 4.045, 4.036], "volume_per_formula_unit_A3": 66.01, "mean_bond_A_and_coordination": {"La": [2.518, 6.6], "Sc": [2.098, 6.0]}, "framework's_bonds": {"ideal": 24, "lost": 0, "new": 0}, "largest_shift_from_an_ideal_site_A": 0.58, "HSE06_gap_eV": 5.87}, "ilmenite-type": {"space_group": "R-3", "a_b_c_A": [5.678, 5.678, 15.273], "volume_per_formula_unit_A3": 71.07, "mean_bond_A_and_coordination": {"La": [2.413, 5.6], "Sc": [2.131, 5.9]}, "framework's_bonds": {"ideal": 12, "lost": 0, "new": 0}, "largest_shift_from_an_ideal_site_A": 0.14, "HSE06_gap_eV": 5.6}, "4H hexagonal": {"space_group": "P31c", "a_b_c_A": [5.748, 5.748, 9.878], "volume_per_formula_unit_A3": 70.65, "mean_bond_A_and_coordination": {"La": [2.456, 5.6], "Sc": [2.095, 5.8]}, "framework's_bonds": {"ideal": 24, "lost": 0, "new": 0}, "largest_shift_from_an_ideal_site_A": 0.83, "HSE06_gap_eV": 5.62}}, "run_times": ["a search with the learned potential PET-MAD, 3 runs (10 to 20 atoms): 32 to 82 s each on 16 vCPUs (AMD EPYC).", "PBEsol permittivity and Born charges by perturbation theory in Quantum ESPRESSO (20 atoms): 1,507 s on 16 vCPUs (AMD EPYC).", "PBEsol forces on displaced atoms in Quantum ESPRESSO, 3 runs (20 atoms): 403 to 426 s each on 16 vCPUs (AMD EPYC)."]}